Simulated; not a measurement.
{"property": "local vibrational modes of a defect", "host": "wurtzite ZnO", "formula": "ZnO", "defect": "Na on a site of Zn paired with a vacancy of O", "symbol": "Na_Zn–v_O", "charge": "-1", "space_group_of_the_host": "P6_3mc", "series": ["Local modes of Na on a site of Zn paired with another defect, in wurtzite ZnO", "Local modes of Na_Zn–v_O in wurtzite ZnO, by charge", "Local modes of Na_Zn–v_O(-1) across hosts"], "method": "Every value is calculated by DFT, and not measured, in the plane-wave PAW program VASP 6.6.1, and is in the meta-GGA r²SCAN unless it's under another method's name. The cell has 72 sites, on the lattice of r²SCAN in our DFT code, with one mean-value k-point, a cutoff of 500 eV and the PAW files Na_pv, O_GW_new and Zn_GW. Its charge has a uniform background, and its forces no correction for that. Each run began with a rough one in PBEsol, from neutral atoms, whose mismatch in charge can set off a BRMIX warning there. The form and spin that it starts from were the lowest at this charge in HSE06, in a search of many sites, shapes and spins in our DFT code, on an earlier build, in which this charge is stable for some Fermi levels. That leaves out states whose carrier spreads into the host's bands. Such a search misses a lower form in about 4% of cases. r²SCAN relaxed that start, and moved the light atom (Na#1) by ±0.02 Å along three axes. The other force constants began as the perfect supercell's in r²SCAN, with guessed springs for new bonds. Those that a local mode needs were then calculated, by further moves along it, until at least 95% of it lay along calculated moves. That analysis is by our own code. To compare methods, the screened hybrid HSE06 and the GGAs PBEsol and RPBE were each set to relax the defect in that cell, and to move one light atom there along its stiffest axis. All keep that one lattice. Each method's own would change its values. There is no dispersion term, spin–orbit coupling, temperature or zero-point expansion of the lattice.", "lab_check": "For modes of heavier atoms, r²SCAN passed a check against 45 measured lines in semiconductors, with none in an oxide. It found no mode for one. Its harmonic values of the rest were 2.0% off on average and 9% at worst, and its changes between defects in one host were 8% off, with the right sign in 269 of the 270 that were over 3%. HSE06 was about 2% off, and PBEsol and RPBE 3 to 4% too low. Over both H and heavier atoms, 45 isotope shifts were 4.6% off. Most of the measured lines were read in abstracts, reviews and tables, and no mode in a gap of the host's bands was among them.", "known_error": "In 95 defects in oxides, nitrides and other crystals with wide gaps, a cell of about twice this size changed local modes by 0.5% on average and 2.6% at most, but for one that relaxed otherwise. A 2×2×2 k-mesh changed those of about 120 defects by 0.2% on average and 3% at most. Harder PAW files at 950 eV changed 115 defects' modes by 0.5% on average and 7% at most. Moving every atom changed three defects' by at most 0.2%. A mode near a band's edge can count as local in one cell and not in another, and one can be missed if it's weakly localised, above all in a gap, or if it lies mostly on a displaced neighbour. Under 1,000 cm⁻¹ HSE06's values, which come from its forces, are now and then rough. ", "definitions": "A local mode here lies outside the perfect crystal's phonon bands (over 1% above their top, or in a gap and 2.5% clear of them), and has at least 30% of its kinetic energy on the light atoms and their neighbours. The defect's other atoms may have modes of their own, which are given apart, and only where they were calculated and lie over 2% above the bands. The point group is that of the atoms within about 3 Å of the defect, to 0.05 Å. Modes that it makes degenerate are given as one, at their mean, since the cell's shape and its k-points can split them, and can lower the point group too. Wavenumbers are harmonic unless they're called anharmonic, and are for each element's commonest isotope. Whether a mode shows in infrared absorption or Raman scattering isn't calculated. A light atom's force constants and own wavenumbers are with every other atom held, along its three principal axes, and aren't lines of a spectrum. Its quartiles are those of the wavenumbers among which its kinetic energy along that axis is shared once all atoms move. Inside the host's bands these are rough, since they rest mostly on the perfect crystal's force constants, and are no sharp lines. A small v is a vacancy.", "structure_in_r²SCAN": {"shape": "One Na lies on a 4-fold site of Zn, with 3 O at 2.16 to 2.18 Å. A 4-fold site of O is empty, 1.97 Å from the Na. Of the host's other atoms, these have drawn together: Zn–Zn from 3.24 to 2.70 Å.", "point_group": "Cs", "atoms_Å": {"Na#1": "0.000 0.000 0.000", "O#2": "0.015 2.059 -0.658", "O#3": "-1.781 -1.041 -0.658", "O#4": "0.010 0.010 2.180"}, "largest_force_left_eV/Å": 0.01}, "electrons_in_r²SCAN": {"net_spin_μB": 0, "least_gap_within_one_spin_at_the_k_point_eV": 2.13, "energies_of_other_net_spins_above_it_unrelaxed_eV": {"2 μB": 2.16}}, "top_of_the_host's_phonon_bands_in_r²SCAN": "584 cm⁻¹, from the force constants of a perfect cell of 140 sites. Those lack the long-range field of the longest longitudinal optical waves, which may lie higher, or in a gap. Without that field a gap among the optical bands can also close, and a mode in it then isn't listed.", "local_modes": "In r²SCAN none was found about Na#1, whose motion is shared among the host's own modes, or only weakly localised.", "light_atoms_in_r²SCAN": [{"atom": "Na#1", "neighbours_Å": {"O#2": 2.162, "O#3": 2.166, "O#4": 2.18}, "principal_axes": [{"axis": "-0.50 -0.87 -0.01", "force_constant_eV/Å²": 7.42, "own_wavenumber_cm⁻¹": 296, "quartiles_cm⁻¹": [190, 260, 420]}, {"axis": "0.33 -0.21 0.92", "force_constant_eV/Å²": 6.57, "own_wavenumber_cm⁻¹": 279, "quartiles_cm⁻¹": [180, 250, 270]}, {"axis": "0.80 -0.46 -0.39", "force_constant_eV/Å²": 3.69, "own_wavenumber_cm⁻¹": 209, "quartiles_cm⁻¹": [170, 190, 220]}]}], "own_wavenumber_of_Na#1_along_its_stiffest_axis": {"by_method_cm⁻¹": {"r²SCAN": 296, "HSE06": 292, "PBEsol": 281, "RPBE": 301}, "methods'_range_as_%_of_their_mean": 6.9}, "bonds_by_method_Å": {"mean from Na#1 to O#2, O#3 and O#4": {"r²SCAN": 2.169, "HSE06": 2.171, "PBEsol": 2.179, "RPBE": 2.16}}, "host_crystal": {"primitive_cell_Å": ["3.2354 0.0000 0.0000", "-1.6177 2.8020 0.0000", "0.0000 0.0000 5.2115"], "supercell_matrices": {"72 sites": [[-1, -3, -1], [1, 3, -1], [3, 0, -1]]}}, "run_times": ["r²SCAN relaxation, force constants and local modes, in VASP, in the small cell (71 atoms): 1,011 s on 16 vCPUs (AMD EPYC).", "HSE06 relaxation and displacements, in VASP, in the small cell (71 atoms): 1,341 s on 32 vCPUs (Intel Xeon).", "PBEsol relaxation and displacements, in VASP, in the small cell (71 atoms): 449 s on 16 vCPUs (Intel Xeon).", "RPBE relaxation and displacements, in VASP, in the small cell (71 atoms): 598 s on 16 vCPUs (AMD EPYC).", "r²SCAN single point at another spin, in VASP, in the small cell (71 atoms): 232 s on 16 vCPUs (Intel Xeon)."]}